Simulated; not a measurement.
{"formula": "La2Zn5Si3", "space_group": "P4mm", "property": "plasma frequency and Fermi velocity", "method": {"name": "r²SCAN", "program": "The DFT code and BoltzTraP2 26.3.1", "known_error": "In our tests on 28 metals, its plasma frequencies missed the measured ones by 13% in the median and were mostly too high, most of all in the magnets Fe and FeSn, at 1.7 and 2.6 times the measured."}, "notes": ["BoltzTraP2 interpolated the bands from 1768 irreducible k-points. The sums over the Fermi surface are at 300 K, without spin–orbit coupling. The plasma frequency is Drude's, unscreened. All electrons are taken to have one mean free path λ, which isn't calculated. Correlations that make electrons heavier are left out."], "values": {"plasma_frequency_eV": 2.93, "rms_fermi_velocity_1e5_m_per_s": 5.58, "resistivity_times_mean_free_path_1e-16_ohm_m2": 34.1, "lowest_plasma_frequency_eV": 2.45, "highest_plasma_frequency_eV": 3.14, "resistivity_times_mean_free_path_along_best_axis_1e-16_ohm_m2": 30.7, "resistivity_times_mean_free_path_along_worst_axis_1e-16_ohm_m2": 43.8}, "structure": {"cell": {"a": 4.251, "c": 10.308}, "sites": [["La", "1a", 0, 0, 0], ["La", "1b", 0.5, 0.5, 0.4977], ["Zn", "1a", 0, 0, 0.6203], ["Zn", "2c", 0.5, 0, 0.2487], ["Zn", "2c", 0.5, 0, 0.7504], ["Si", "1a", 0, 0, 0.3837], ["Si", "1b", 0.5, 0.5, 0.1163], ["Si", "1b", 0.5, 0.5, 0.8861]], "relaxed_in": "r²SCAN", "starting_structure": "a guess, made by putting other elements into another crystal's structure, and relaxing or resizing it with learned potentials"}, "ground_state": {"method": "r²SCAN", "program": "dft", "energy_above_hull_meV_per_atom": 9, "magnetic_order": "none"}, "notes_on_the_results": {"notes": ["The plasma frequency is 3.14 eV in the ab plane and 2.45 along c, with a root mean square of 2.93. On their own k-mesh, these sums have 0.20 states per eV and atom at the Fermi level.", "The resistivity times λ is 30.7 × 10⁻¹⁶ Ω m² in the ab plane and 43.8 along c, with a harmonic mean of 34.1."]}, "run_times": {"this_property": ["r²SCAN single point with band energies (10 atoms, 256 k-points, bands at 50 k-points): 24 s on 4 vCPUs (AMD EPYC).", "r²SCAN single point with band energies, 8 runs (10 atoms, 256 k-points): from 13 s (bands at 126 k-points) to 98 s (bands at 1,768 k-points) on 16 vCPUs, summing to 3.8 min.", "BoltzTraP2, band interpolation and Boltzmann transport, 5 runs (10 atoms, 4 bands): from 4 s (50 irreducible k-points) to 30 s (1,768 irreducible k-points) on 4 vCPUs (AMD EPYC), summing to 55 s.", "Together these used 66 vCPU-minutes."]}}